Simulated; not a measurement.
{"property": "nucleation of a metal on a surface: a small cluster, flat against heaped", "metal": "Pd", "atoms": 2, "substrate": "graphene", "series": ["Pd clusters on graphene, by the number of atoms", "Clusters of 2 atoms on graphene, by the metal", "Clusters of 2 Pd atoms, by the substrate"], "slab": "It's one free-standing layer. Its cell has 50 atoms.", "method": "Plane-wave PAW DFT, with a dipole correction, a 4×4 k-mesh and 0.05 eV of Gaussian smearing, from which the energies are extrapolated to none. r²SCAN+rVV10 (cutoff 450 eV) chose the structures. PBEsol (420 eV) and rev-vdW-DF2 (420 eV) relaxed those again wherever they give a value, with no wider search. Each of these has its own lattice constant. In the DFT code each final energy had a search for lower electronic states with collinear spins, which doesn't try every magnetic order. There is no spin–orbit, zero-point or thermal term, and no vibrations were calculated. The free atom is in each method's lowest state, which needn't be the real atom's.", "search": "The learned potentials PET-MAD-S v1.6.0 and PET-OMat-S v1.0.0 (with D3) and a third one relaxed 350 random, grown and altered starts, and any that split or came within 4.3 Å of its periodic image was dropped. r²SCAN+rVV10 at 450 eV on a 2×2 k-mesh shifted off Γ began to relax 13 of their low structures, and went on with 7, of which 1 had the full settings. A potential also chose some of the relaxations' steps, but every structure here ends on DFT's own forces (at most 0.06 eV/Å, or 0.08 in the other relaxed methods).", "definitions": "A cluster is heaped if an atom sits on top of others, or stands over 1.2 Å above one and clearly further from the slab, so an upright one counts. Any other is called flat, and can be tilted, puckered or even three-dimensional. Either may be a saddle. One under which a bond of the slab has parted counts apart, as reacted. Reactions, alloying and defects weren't searched for. But for their difference, the energies are of the lower of flat and heaped, and a positive binding is a gain.", "known_errors": "This method missed our own marks against measurements. In r²SCAN+rVV10, dimers' binding on metals had a median error of 47% (0.09 eV; always guessing the measured median gives 34%), too strong in 6 of 14, with the right sign in 10 of 11 changes over 0.1 eV. Lone atoms' binding, nearly all on metals, had a median error of 26% (0.53 eV; always guessing the measured median gives 15%), too strong in 21 of 26, with the right sign in 48 of 62 changes over 0.1 eV. Whether the flat cluster of six is the lower gave the observed wetting in 50 of 59 pairs, and wrongly said 'wets' in 9 and 'does not wet' in 0, while guessing that metals alone are wetted gets 50. No nitride, silica or passivated face was among these. A search of twice the effort from another seed, on 25 random pairs of this sort, ended over 0.1 eV lower for 8 of 129 structures and as much higher for 1 (by at most 1.2 eV, or 11% of that one's binding against free atoms). It found 6 forms that the first hadn't, and missed 3. With a denser mesh (and a metal one layer thicker) or a wider sheet, the binding per atom of 12 clusters of four against free atoms moved by at most 0.09 eV (2%). Heaped less flat moved by at most 0.11 eV (10% of its mean size), but for one case whose new search missed the lowest heap, by 2.0 eV.", "doubts": ["Bulk Pd is magnetic in r²SCAN+rVV10, which the real metal isn't."], "energies_eV": {"binding per atom, against lone adatoms": {"r²SCAN+rVV10": 0.3, "PBEsol": 0.32, "rev-vdW-DF2": 0.28}, "binding of the last atom, against a lone adatom": {"r²SCAN+rVV10": 0.6, "PBEsol": 0.65, "rev-vdW-DF2": 0.55}, "energy per atom over the bulk metal": {"r²SCAN+rVV10": 2.62, "PBEsol": 2.58, "rev-vdW-DF2": 2.43}, "binding per atom, against free atoms": {"r²SCAN+rVV10": 1.82, "PBEsol": 1.86, "rev-vdW-DF2": 1.6}}, "agreement_on_the_sign": {"binding per atom, against lone adatoms": "all 3 methods agree"}, "forms_not_found": {"heaped": "Of the heaped structures that r²SCAN+rVV10 followed, 5 became flat."}, "structures_in_r²SCAN+rVV10": {"surface_cell_ang": [[12.27, 0.0], [6.14, 10.63]], "flat": {"shape": "a line", "raised_atoms": 0, "distances_between_neighbours_ang": [2.67], "each_atom's_nearest_in_the_slab_ang": ["C 2.14, C 2.21", "C 2.14, C 2.21"], "heights_over_the_clean_slab's_highest_atom_but_H_ang": [2.26, 2.26], "largest_move_of_a_slab_atom_but_H_ang": 0.26, "bader_charge_e": 0.28, "atoms'_Hirshfeld_moments_muB": [0.0, 0.0], "moment_of_the_cell_muB": 0.0, "work_function_eV": 3.63, "binding_within_the_cluster_lifted_off_and_frozen_eV": 1.39, "binding_of_that_frozen_cluster_to_the_slab_eV": 2.24, "distance_to_its_periodic_image_ang": 9.6, "atoms_from_its_middle_ang": ["Pd 0.76 -1.10 0.00", "Pd -0.76 1.10 0.00"], "nearest_slab_atoms_ang": ["C -0.63 0.36 -2.00", "C 0.63 -0.36 -2.00", "C 0.62 -1.79 -2.09", "C -0.61 1.79 -2.09", "C 1.85 -2.49 -2.19", "C -1.85 2.49 -2.19", "C -1.86 -0.36 -2.17", "C 1.86 0.36 -2.17", "C -0.62 -2.49 -2.19", "C 0.62 2.49 -2.19", "C -3.07 1.78 -2.26", "C 3.08 -1.77 -2.26", "C -3.07 0.35 -2.26", "C 3.08 -0.35 -2.26"]}}, "lone_adatom": {"binding_against_the_free_atom_eV": {"r²SCAN+rVV10": 1.51, "PBEsol": 1.54, "rev-vdW-DF2": 1.32}, "in_r²SCAN+rVV10": {"each_atom's_nearest_in_the_slab_ang": ["C 2.15, C 2.17"], "heights_over_the_clean_slab's_highest_atom_but_H_ang": [2.18], "largest_move_of_a_slab_atom_but_H_ang": 0.14, "bader_charge_e": 0.19, "atoms'_Hirshfeld_moments_muB": [0.0], "moment_of_the_cell_muB": 0.0, "work_function_eV": 3.79}}, "free_atom's_unpaired_electrons": {"r²SCAN+rVV10": 0.0, "PBEsol": 0.0, "rev-vdW-DF2": 0.0}, "bulk_metal_cohesive_energy_eV": {"r²SCAN+rVV10": 4.44, "PBEsol": 4.44, "rev-vdW-DF2": 4.02}, "clean_slab_in_r²SCAN+rVV10": {"work_function_eV": 4.27}, "run_times": ["relaxations with a learned potential, and not DFT, 5 runs (51 to 52 atoms): 1 to 16 s each on one shared H100.", "search for a cluster's structures on the learned potential PET-MAD-S v1.6.0, 2 runs (51 to 52 atoms): 59 to 109 s each on 8 vCPUs (AMD EPYC, Intel Xeon).", "search for a cluster's structures on the learned potential PET-OMat-S v1.0.0, 2 runs (51 to 52 atoms): 74 to 174 s each on 8 vCPUs (AMD EPYC, Intel Xeon).", "r²SCAN+rVV10 points of a first look at a cluster, in the DFT code, 4 runs (51 to 52 atoms): 54 to 93 s each on 8 vCPUs (AMD EPYC, AMD EPYC 9755).", "r²SCAN+rVV10 points of a first look at a cluster (first steps chosen on PET-MAD-S v1.6.0, corrected to them), in the DFT code, 8 runs (51 to 52 atoms): 63 to 369 s each on 8 vCPUs (AMD EPYC, AMD EPYC 9755, Intel Xeon).", "r²SCAN+rVV10 points of a first look at a cluster (first steps chosen on PET-OMat-S v1.0.0, corrected to them), in the DFT code, 7 runs (51 to 52 atoms): 59 to 185 s each on 8 vCPUs (AMD EPYC, Intel Xeon).", "r²SCAN+rVV10 points that relax a cluster, in the DFT code, 2 runs (52 atoms): 24 to 33 s each on 8 vCPUs (AMD EPYC 9755).", "r²SCAN+rVV10 points that relax a cluster (first steps chosen on PET-MAD-S v1.6.0, corrected to them), in the DFT code, 6 runs (51 to 52 atoms): 30 to 476 s each on 8 vCPUs (AMD EPYC, AMD EPYC 9755).", "r²SCAN+rVV10 points that relax a cluster, with the search for lower states (first steps chosen on PET-MAD-S v1.6.0, corrected to them), in the DFT code, 2 runs (51 to 52 atoms): 108 to 284 s each on 16 vCPUs (AMD EPYC, Intel Xeon).", "PBEsol points that relax a cluster, with the search for lower states (first steps chosen on PET-MAD-S v1.6.0, corrected to them), in the DFT code, 2 runs (51 to 52 atoms): 115 to 149 s each on 16 vCPUs (Intel Xeon 6975P-C).", "rev-vdW-DF2 points that relax a cluster, with the search for lower states (first steps chosen on PET-MAD-S v1.6.0, corrected to them), in the DFT code, 2 runs (51 to 52 atoms): 96 to 230 s each on 16 vCPUs (Intel Xeon, Intel Xeon 6975P-C).", "r²SCAN+rVV10 single points of a cluster lifted off its slab, with the search for lower states, in the DFT code (2 atoms): 63 s on 8 vCPUs (AMD EPYC 9755).", "r²SCAN+rVV10 scan of a sheet's lattice constant in the DFT code (2 atoms): 6 s on 8 vCPUs (AMD EPYC).", "r²SCAN+rVV10 relaxation of a clean slab (50 atoms): 83 s on 16 vCPUs (AMD EPYC).", "test of whether clusters break a slab's bonds, on the learned potential PET-MAD-S v1.6.0 (54 atoms): 358 s on 4 vCPUs (AMD EPYC).", "test of whether clusters break a slab's bonds, on the learned potential PET-OMat-S v1.0.0 (54 atoms): 186 s on 4 vCPUs (AMD EPYC).", "drawing of a cluster's random starts, 14 runs (51 to 56 atoms): 1 to 3 s each on 4 vCPUs (AMD EPYC, Intel Xeon).", "r²SCAN+rVV10 points that relax a cluster (first steps chosen on PET-OMat-S v1.0.0, corrected to them), in the DFT code, 3 runs (51 atoms): 46 to 72 s each on 8 vCPUs (AMD EPYC).", "r²SCAN+rVV10 points that relax a cluster, with the search for lower states (first steps chosen on PET-OMat-S v1.0.0, corrected to them), in the DFT code (51 atoms): 175 s on 16 vCPUs (AMD EPYC).", "PBEsol scan of a sheet's lattice constant in the DFT code (2 atoms): 5 s on 8 vCPUs (AMD EPYC).", "PBEsol relaxation of a clean slab, 2 runs (50 atoms): 5 to 56 s each on 16 vCPUs (AMD EPYC).", "rev-vdW-DF2 scan of a sheet's lattice constant in the DFT code (2 atoms): 8 s on 8 vCPUs (AMD EPYC).", "rev-vdW-DF2 relaxation of a clean slab, 2 runs (50 atoms): 7 to 63 s each on 16 vCPUs (AMD EPYC).", "r²SCAN+rVV10 single point of a clean slab, with the search for lower states, in the DFT code (50 atoms): 63 s on 16 vCPUs (AMD EPYC).", "r²SCAN+rVV10 states of a free atom in the DFT code (1 atoms): 108 s on 8 vCPUs (AMD EPYC).", "r²SCAN+rVV10 relaxation of a bulk metal in the DFT code (1 atoms): 9 s on 8 vCPUs (AMD EPYC).", "PBEsol single point of a clean slab, with the search for lower states, in the DFT code (50 atoms): 43 s on 16 vCPUs (AMD EPYC).", "PBEsol states of a free atom in the DFT code (1 atoms): 14 s on 8 vCPUs (AMD EPYC).", "PBEsol relaxation of a bulk metal in the DFT code (1 atoms): 7 s on 8 vCPUs (AMD EPYC).", "rev-vdW-DF2 single point of a clean slab, with the search for lower states, in the DFT code (50 atoms): 51 s on 16 vCPUs (AMD EPYC).", "rev-vdW-DF2 states of a free atom in the DFT code (1 atoms): 28 s on 8 vCPUs (AMD EPYC).", "rev-vdW-DF2 relaxation of a bulk metal in the DFT code (1 atoms): 9 s on 8 vCPUs (AMD EPYC)."]}